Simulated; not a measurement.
{"property": "how strain changes a point defect's energies", "host": "zinc-blende GaAs", "formula": "GaAs", "defect": "Sn on a site of Ga paired with a vacancy of Ga", "symbol": "Sn_Ga–v_Ga", "method": "Plane-wave PAW DFT, in a supercell of 256 sites with one k-point away from Γ, Gaussian smearing of 0.01 eV and no symmetry, at 0 K and without vibrations, dispersion or spin–orbit coupling. Each charge starts from its own lowest site, structure and spin, which a search of many sites, rebonded shapes and random moves had found in r²SCAN and HSE06, without strain and with an older build. Other low shapes or spins were tried again here, and any that came lower was taken. HSE06 relaxed the atoms to 0.005 eV/Å without strain, and to 0.01 at each strain of the series. DD-r²SCAN and r²SCAN each moved the atoms again, without strain. Each method has its own lattice and elastic constants, and its cutoff's middle is 390 eV in HSE06, 450 eV in DD-r²SCAN and 450 eV in r²SCAN. DD-r²SCAN is a dielectric-dependent global hybrid on r²SCAN, whose 8.6% of exact exchange is the inverse of r²SCAN's optical permittivity. G₀W₀ gives only the slope of the host's gap, on r²SCAN's orbitals and lattice and among 6×6×6 k-points, and warned that its gap or screening isn't converged. Each relaxed cell was searched for lower electronic states, with an open shell's net spin held. A strained one starts from the unstrained structure and magnetic order, so another form may come lower under strain. Dipoles come from the stress less the perfect supercell's, averaged over the defect's own symmetry. Charged formation energies have Kumagai and Oba's correction, with r²SCAN's static permittivity and its slope in the strain. Their dipoles take the band edge's own slope, in place of the program's estimated offset.", "known_error": "Against measurements, and as a share of their mean size, HSE06 missed the volumes of 12 dopants in Si, Ge, GaAs and diamond by 20% on average, the pressure shifts of 16 levels in Si, Ge, GaAs and InP by 19%, and the traceless dipoles of 6 defects in Si and diamond by 26%, with every clear sign right. Most of those levels' shifts are largely the band's own. No other host was checked, and so no oxide or nitride.", "definitions": "Strain and stress are positive in tension. The conventional cell's a lies along x and its b in the plane of x and y, and tensors are listed as xx, yy, zz, yz, xz and xy. The elastic dipole is minus the formation energy's slope in the strain, with the atoms' chemical potentials fixed. The relaxation volume is that energy's slope in the pressure, where 1 Å³ is 6.24 meV/GPa. It's the crystal's change of volume at a fixed number of sites. An atom's listed neighbours are only its nearest, and may leave out bonds that are over about a tenth longer. So these volumes and the series leave out the new site that a vacancy's atom may take elsewhere, which its formation volume and enthalpy would include. A charged defect's values depend on where its electrons go, and have the Fermi level tied to the valence band's top unless they name the conduction band. Where a strain splits either edge, dipoles and slopes take its mean, while the series takes the highest valence state and the lowest conduction one. Under biaxial strain the crystal is a film on the named plane with a free face, and under uniaxial stress a bar along the named direction with free sides, both by linear elasticity. Planes or directions that are alike in HSE06 are listed apart where another method tells them apart. They may be alike only by chance. Otherwise that method's state has less symmetry, or a slight distortion was averaged away in HSE06, and then which of them is singled out is arbitrary. Slopes are for the printed orientation under each equivalent plane or direction. The series takes at each sign the one that lowers the energy most, as if the defect could turn. Each charge is oriented and turned by itself, so the difference of two charges' printed slopes needn't be a level's.", "notes": ["At a biaxial strain of -2% in HSE06, the charge -1 may have changed its form, as an atom moved 0.28 Å and its spin moved."], "host_crystal": {"space_group": "F-43m", "a_b_c_Å": {"HSE06": [5.684, 5.684, 5.684], "DD-r²SCAN": [5.658, 5.658, 5.658], "r²SCAN": [5.668, 5.668, 5.668]}, "volume_per_atom_Å3": {"HSE06": 22.95, "DD-r²SCAN": 22.64, "r²SCAN": 22.76}, "bulk_modulus_GPa": {"HSE06": 72, "DD-r²SCAN": 75, "r²SCAN": 72}, "elastic_constants_in_HSE06_GPa": {"C11": 117, "C12": 50, "C44": 60}, "band_gap_eV": {"HSE06": 1.28, "DD-r²SCAN": 1.4, "r²SCAN": 0.96}, "gap_under_pressure_meV_per_GPa": {"HSE06": 117.0, "DD-r²SCAN": 113.9, "r²SCAN": 110.7, "G₀W₀": 123.9}, "dipole_to_add_per_unit_charge_for_the_conduction_band_in_HSE06_eV": [8.4, 8.4, 8.4, 0.0, 0.0, 0.0]}, "states": [{"charge": 0, "net_spin_μB": 2, "structure_in_HSE06": {"point_group_within_0.04_Å": "1", "in_words": "One Sn has 4 As at 2.59 to 2.62 Å, and lies on a site of Ga, which in the perfect crystal has 4 neighbours at a mean 2.46 Å. A site of Ga, which in the perfect crystal has 4 neighbours at a mean 2.46 Å, is empty, with 2 As at 2.12 to 2.18 Å and 2 As at 2.41 to 2.46 Å from its middle. The host's other largest moves are As by 0.38 Å. The largest moments, in μB, are 0.51 on As, 0.46 on As and 0.12 on As.", "nearest_atoms_Å": ["Sn -1.38 -1.38 -0.04", "As 0.19 0.24 -1.31", "As 2.66 0.17 1.32", "As 0.01 2.77 1.45", "As 2.81 2.80 -1.38", "As 0.04 -2.91 1.53", "As -2.94 -2.94 -1.45", "As -2.94 0.02 1.52"]}, "Bader_charges_and_volumes_in_HSE06": "Sn +0.83 e and 24.0 Å³; the perfect host's As -0.82 e and 29.4 Å³; the perfect host's Ga +0.82 e and 16.5 Å³", "elastic_dipole_eV": {"HSE06": [-0.4, -2.3, 0.3, 0.4, 2.1, 0.8], "DD-r²SCAN": [-0.6, -2.2, 0.6, 0.7, 2.2, 1.1], "r²SCAN": [-2.0, -2.0, -0.5, 1.8, 1.8, 1.7]}, "relaxation_volume_Å3": {"HSE06": -1.8, "DD-r²SCAN": -1.6, "r²SCAN": -3.3}, "slopes_of_the_formation_energy": {"meV_per_%_of_biaxial_strain": {"(0 0 1)": {"HSE06": 30, "DD-r²SCAN": 32, "r²SCAN": 35}, "(0 1 0)": {"HSE06": -19, "DD-r²SCAN": -18, "r²SCAN": 8}, "(1 0 0)": {"HSE06": 16, "DD-r²SCAN": 11, "r²SCAN": 8}}, "meV_per_%_of_strain_under_uniaxial_stress": {"[1 1 0]": {"HSE06": 6, "DD-r²SCAN": 5, "r²SCAN": 0}, "[1 -1 0]": {"HSE06": 23, "DD-r²SCAN": 27, "r²SCAN": 34}, "[1 0 -1], [0 1 -1]": {"HSE06": 12, "DD-r²SCAN": 13, "r²SCAN": 22}, "[0 1 1]": {"HSE06": 3, "DD-r²SCAN": -1, "r²SCAN": -14}, "[1 0 1]": {"HSE06": -30, "DD-r²SCAN": -32, "r²SCAN": -14}}}}, {"charge": -1, "net_spin_μB": 1, "structure_in_HSE06": {"point_group_within_0.04_Å": "1", "in_words": "One Sn has 4 As at 2.58 to 2.62 Å, and lies on a site of Ga, which in the perfect crystal has 4 neighbours at a mean 2.46 Å. A site of Ga, which in the perfect crystal has 4 neighbours at a mean 2.46 Å, is empty, with 3 As at 2.10 to 2.19 Å and 1 As at 2.44 Å from its middle. The host's other largest moves are As by 0.38 Å. The largest moments, in μB, are 0.49 on As.", "nearest_atoms_Å": ["Sn -1.39 -1.38 -0.04", "As 0.24 0.20 -1.26", "As 0.15 2.62 1.34", "As 2.68 2.62 -1.21", "As 2.81 -0.01 1.46", "As -2.94 -2.95 -1.45", "As 0.03 -2.93 1.52", "As -2.91 0.04 1.54"]}, "Bader_charges_and_volumes_in_HSE06": "Sn +0.82 e and 24.0 Å³", "elastic_dipole_eV": {"HSE06": [-2.0, -2.5, -1.5, 1.6, -2.0, 1.9], "DD-r²SCAN": [-1.6, -2.2, -1.1, 1.7, -2.1, 2.0], "r²SCAN": [-2.0, -3.0, -1.3, 1.7, -1.8, 2.3]}, "relaxation_volume_Å3": {"HSE06": -4.5, "DD-r²SCAN": -3.5, "r²SCAN": -4.7}, "relaxation_volume_with_the_Fermi_level_at_the_conduction_band_Å3": {"HSE06": -23.3, "DD-r²SCAN": -21.7, "r²SCAN": -22.4}, "slopes_of_the_formation_energy": {"meV_per_%_of_biaxial_strain": {"(0 0 1)": {"HSE06": 32, "DD-r²SCAN": 29, "r²SCAN": 39}, "(0 1 0)": {"HSE06": 14, "DD-r²SCAN": 8, "r²SCAN": 8}, "(1 0 0)": {"HSE06": 23, "DD-r²SCAN": 19, "r²SCAN": 26}}, "meV_per_%_of_strain_under_uniaxial_stress": {"[1 1 0]": {"HSE06": -3, "DD-r²SCAN": -7, "r²SCAN": -4}, "[1 -1 0]": {"HSE06": 35, "DD-r²SCAN": 35, "r²SCAN": 42}, "[1 0 -1]": {"HSE06": -13, "DD-r²SCAN": -17, "r²SCAN": -15}, "[0 1 1]": {"HSE06": -4, "DD-r²SCAN": -8, "r²SCAN": -5}, "[0 1 -1]": {"HSE06": 27, "DD-r²SCAN": 27, "r²SCAN": 30}, "[1 0 1]": {"HSE06": 27, "DD-r²SCAN": 25, "r²SCAN": 22}}}}, {"charge": -2, "net_spin_μB": 0, "structure_in_HSE06": {"point_group_within_0.04_Å": "m", "in_words": "One Sn has 4 As at 2.58 to 2.62 Å, and lies on a site of Ga, which in the perfect crystal has 4 neighbours at a mean 2.46 Å. A site of Ga, which in the perfect crystal has 4 neighbours at a mean 2.46 Å, is empty, with 4 As at 2.11 to 2.20 Å from its middle. The host's other largest moves are As by 0.38 Å.", "nearest_atoms_Å": ["Sn -1.38 -1.38 -0.04", "As 0.22 0.22 -1.28", "As 2.65 0.12 1.30", "As 0.12 2.65 1.30", "As 2.64 2.64 -1.24", "As -2.94 -2.94 -1.45", "As 0.04 -2.91 1.53", "As -2.91 0.04 1.53"]}, "Bader_charges_and_volumes_in_HSE06": "Sn +0.81 e and 24.1 Å³", "elastic_dipole_eV": {"HSE06": [-2.8, -2.8, -2.4, -0.4, -0.4, -0.2], "DD-r²SCAN": [-2.2, -2.2, -1.7, -0.4, -0.4, -0.2], "r²SCAN": [-2.3, -2.3, -1.9, -0.4, -0.4, -0.2]}, "relaxation_volume_Å3": {"HSE06": -5.9, "DD-r²SCAN": -4.3, "r²SCAN": -4.8}, "relaxation_volume_with_the_Fermi_level_at_the_conduction_band_Å3": {"HSE06": -43.4, "DD-r²SCAN": -40.8, "r²SCAN": -40.2}, "slopes_of_the_formation_energy": {"meV_per_%_of_biaxial_strain": {"(0 0 1)": {"HSE06": 36, "DD-r²SCAN": 28, "r²SCAN": 30}, "(0 1 0), (1 0 0)": {"HSE06": 28, "DD-r²SCAN": 21, "r²SCAN": 22}}, "meV_per_%_of_strain_under_uniaxial_stress": {"[1 1 0]": {"HSE06": 19, "DD-r²SCAN": 16, "r²SCAN": 17}, "[1 -1 0]": {"HSE06": 15, "DD-r²SCAN": 12, "r²SCAN": 12}, "[1 0 -1], [0 1 -1]": {"HSE06": 10, "DD-r²SCAN": 6, "r²SCAN": 7}, "[0 1 1], [1 0 1]": {"HSE06": 18, "DD-r²SCAN": 14, "r²SCAN": 15}}}}], "levels": [{"transition": "(0/-1)", "above_the_valence_band_eV": {"HSE06": 0.29, "DD-r²SCAN": 0.31, "r²SCAN": 0.15}, "growth_of_its_distance_from_the_valence_band_meV_per_GPa": {"HSE06": -17, "DD-r²SCAN": -12, "r²SCAN": -9}, "growth_of_its_distance_from_the_conduction_band_meV_per_GPa": {"HSE06": 134, "DD-r²SCAN": 126, "r²SCAN": 119}}, {"transition": "(-1/-2)", "above_the_valence_band_eV": {"HSE06": 0.49, "DD-r²SCAN": 0.51, "r²SCAN": 0.34}, "growth_of_its_distance_from_the_valence_band_meV_per_GPa": {"HSE06": -9, "DD-r²SCAN": -5, "r²SCAN": -1}, "growth_of_its_distance_from_the_conduction_band_meV_per_GPa": {"HSE06": 126, "DD-r²SCAN": 119, "r²SCAN": 111}}], "agreement_of_the_methods": "Each of the defect's volumes and slopes has 3 methods. Of the 30 that aren't close to zero, they differ on the sign of 2 (the biaxial slope for the charge 0 on (0 1 0) and the uniaxial slope for the charge 0 on [0 1 1]), and their range is a median 26% of the largest size. They agree on the order of the charges' volumes.", "series_in_HSE06": {"hydrostatic_pressure": {"volume_change_%": [-1.5, 0.0, 1.5], "pressure_GPa": [1.12, 0.0, -1.04], "band_gap_eV": [1.413, 1.285, 1.158], "charge_0": {"change_in_formation_energy_meV": [-24, 0, 1], "mean_distance_from_Sn_to_its_4_nearest_As_Å": [2.598, 2.608, 2.618], "mean_distance_from_an_empty_site_of_Ga_to_its_neighbours_Å": [2.235, 2.293, 2.349]}, "charge_-1": {"change_in_formation_energy_meV": [-39, 0, 21], "mean_distance_from_Sn_to_its_4_nearest_As_Å": [2.597, 2.607, 2.617], "mean_distance_from_an_empty_site_of_Ga_to_its_neighbours_Å": [2.185, 2.228, 2.272]}, "charge_-2": {"change_in_formation_energy_meV": [-48, 0, 32], "mean_distance_from_Sn_to_its_4_nearest_As_Å": [2.6, 2.61, 2.62], "mean_distance_from_an_empty_site_of_Ga_to_its_neighbours_Å": [2.137, 2.169, 2.202]}, "(0/-1)_above_the_valence_band_eV": [0.271, 0.287, 0.306], "(-1/-2)_above_the_valence_band_eV": [0.486, 0.494, 0.506]}, "biaxial_strain_on_(0 0 1)_unless_another_is_named": {"strain_%": [-2.0, -1.0, 0.0, 1.0, 2.0], "stress_GPa": [-2.67, -1.29, 0.0, 1.2, 2.32], "volume_change_per_unit_strain": 1.15, "band_gap_eV": [1.392, 1.342, 1.285, 1.114, 0.947], "rise_of_the_valence_top_beyond_its_mean_slope_meV": [82, 39, 0, 72, 141], "what_spin–orbit_coupling_would_add_to_that_rise_meV": [1, 1, 0, -29, -48], "charge_0": {"plane": ["(0 0 1)", "(0 0 1)", null, "(0 1 0)", "(0 1 0)"], "change_in_formation_energy_meV": [-174, -59, 0, -30, -80], "mean_distance_from_Sn_to_its_4_nearest_As_Å": [2.603, 2.605, 2.608, 2.617, 2.626], "mean_distance_from_an_empty_site_of_Ga_to_its_neighbours_Å": [2.196, 2.238, 2.293, 2.336, 2.375]}, "charge_-1": {"plane": ["(0 0 1)", "(0 0 1)", null, "(0 1 0)", "(0 1 0)"], "change_in_formation_energy_meV": [-244, -91, 0, -70, -159], "mean_distance_from_Sn_to_its_4_nearest_As_Å": [2.596, 2.602, 2.607, 2.616, 2.625], "mean_distance_from_an_empty_site_of_Ga_to_its_neighbours_Å": [2.142, 2.183, 2.228, 2.258, 2.289]}, "charge_-2": {"plane": ["(0 0 1)", "(0 0 1)", null, "(0 1 0)", "(0 1 0)"], "change_in_formation_energy_meV": [-274, -123, 0, -124, -260], "mean_distance_from_Sn_to_its_4_nearest_As_Å": [2.598, 2.604, 2.61, 2.618, 2.627], "mean_distance_from_an_empty_site_of_Ga_to_its_neighbours_Å": [2.122, 2.144, 2.169, 2.195, 2.223]}, "(0/-1)_above_the_valence_band_eV": [0.217, 0.255, 0.287, 0.247, 0.208], "(-1/-2)_above_the_valence_band_eV": [0.465, 0.463, 0.494, 0.44, 0.393]}, "uniaxial_stress_along_[1 1 0]_unless_another_is_named": {"strain_%": [-1.0, 0.0, 1.0], "stress_GPa": [-1.25, 0.0, 1.19], "volume_change_per_unit_strain": 0.56, "band_gap_eV": [1.27, 1.285, 1.2], "rise_of_the_valence_top_beyond_its_mean_slope_meV": [59, 0, 34], "what_spin–orbit_coupling_would_add_to_that_rise_meV": [-24, 0, -7], "charge_0": {"direction": ["[1 -1 0]", null, "[1 0 1]"], "change_in_formation_energy_meV": [-42, 0, -33], "mean_distance_from_Sn_to_its_4_nearest_As_Å": [2.604, 2.608, 2.612], "mean_distance_from_an_empty_site_of_Ga_to_its_neighbours_Å": [2.256, 2.293, 2.308]}, "charge_-1": {"direction": ["[1 -1 0]", null, "[1 0 -1]"], "change_in_formation_energy_meV": [-108, 0, -51], "mean_distance_from_Sn_to_its_4_nearest_As_Å": [2.604, 2.607, 2.612], "mean_distance_from_an_empty_site_of_Ga_to_its_neighbours_Å": [2.2, 2.228, 2.242]}, "charge_-2": {"direction": ["[1 1 0]", null, "[1 0 -1]"], "change_in_formation_energy_meV": [-143, 0, -63], "mean_distance_from_Sn_to_its_4_nearest_As_Å": [2.608, 2.61, 2.615], "mean_distance_from_an_empty_site_of_Ga_to_its_neighbours_Å": [2.158, 2.169, 2.181]}, "(0/-1)_above_the_valence_band_eV": [0.22, 0.287, 0.269], "(-1/-2)_above_the_valence_band_eV": [0.46, 0.494, 0.482]}}, "run_times": ["HSE06 relaxation and search for lower states of the perfect supercell, in the DFT code (256 atoms): 90 s on one H200.", "HSE06 relaxation and search for lower states, in the DFT code, 3 runs (255 atoms): 91 to 217 s each on one H100.", "HSE06 relaxations and searches for lower states under strain of the perfect supercell, in the DFT code, 7 runs (256 atoms): 164 to 315 s each on one H200.", "HSE06 relaxations and searches for lower states under strain, in the DFT code, 3 runs (255 atoms): 686 to 858 s each on one H100.", "r²SCAN relaxation and search for lower states of the perfect supercell, in the DFT code (256 atoms): 281 s on 32 vCPUs (AMD EPYC).", "r²SCAN relaxation, in the DFT code, 2 runs (255 atoms): 491 to 999 s each on 32 vCPUs (AMD EPYC 9755).", "r²SCAN relaxation, in the DFT code, 2 runs (255 atoms): 300 to 367 s each on 16 vCPUs (AMD EPYC 9755).", "DD-r²SCAN relaxation and search for lower states of the perfect supercell, in the DFT code (256 atoms): 122 s on one H200.", "DD-r²SCAN relaxation and search for lower states, in the DFT code, 3 runs (255 atoms): 130 to 167 s each on one H100.", "r²SCAN relaxation and search for lower states, in the DFT code, 3 runs (255 atoms): 406 to 1,350 s each on 32 vCPUs (AMD EPYC 9755, Intel Xeon 6975P-C)."]}